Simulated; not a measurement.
{"property": "binding of a point defect to a dislocation", "host": "Al", "host_structure": "fcc", "dislocation": "1/2⟨110⟩ 60° dislocation", "burgers_vector": "1/2⟨110⟩, 2.84 Å long", "line": "⟨110⟩", "glide_plane": "{111}", "defect": "Bi in place of Al", "series": ["Substitutes for Al, and its vacancy, at the 1/2⟨110⟩ 60° dislocation in Al, by defect", "Bi in place of Al at the dislocations of Al, by dislocation", "Substitutional Bi at the 1/2⟨110⟩ 60° dislocation in fcc elements, by host"], "definition": "The defect's energy in the perfect crystal less that at its best place found at the core, each over the same cell without it, so that a positive value means attraction. The defect is defined by the atoms added and removed, and may take any shape.", "cell": "A periodic cell of 630 atoms, 8.5 Å long along the line, has two straight dislocations of opposite sign. Each lies 24 Å from the nearest other, and the cell was strained to cancel its mean normal stresses across the line, which leaves shear stresses of up to 0.4 GPa. Like dislocations repeat every 43 Å on a glide plane, which makes a split or spread core narrower than a lone one. One dislocation takes the defect.", "method": "Plane-wave PAW DFT in our DFT code, at 0 K, with no vibrations or spin–orbit coupling. Every run has a cutoff of 330 eV (the middle of its fade, and below the program's default for many elements) and Gaussian smearing of 0.25 eV. PBEsol relaxed the structures, at its own lattice. The values in r²SCAN and RPBE are single points on those, scaled to each one's own volume. Each supercell's energy follows our DFT code's search for lower electronic states, magnetic ones included. The reference is a perfect supercell of 243 atoms with the same length along the line. Forces are under 0.02 eV/Å, with the atoms over 11 Å across the line from the defect held, on a 1×1×2 k-mesh that is shifted by a quarter step. Half-shifted meshes of 2×2×7 and 3×3×7 in the two cells, run from the same moments with no new search, change PBEsol's binding by -0.01 eV, which is added to each method's value. They also decide between places within 0.08 eV.", "search": "At the core the learned potential PET-MAD made 39 relaxations, from unlike sites and from random leaps. DFT relaxed 6 structures: the lowest of those and some sites picked for their strain or bonding. The perfect crystal was searched likewise, with 1 in DFT.", "known_errors": "This kind of calculation narrowly missed its check against measurements. r²SCAN gave 9 of 13 bindings within a factor of 1.5 (median error 18%), while H in Al, N in Fe, O in Ta and Ag in Al were 36 to 70% too weak. Differences between like cases had 13 of 16 signs right, but a median error of 53%, where 50% was allowed. That covers only the hosts Al, Fe, Ni, Cu, Ag, Ta and W. In a test with embedded-atom potentials, this cell bound a vacancy 15% more strongly in Al and 26% more strongly in Cu than a cell over twice as wide. In 5 DFT repeats, a line at least half as long again changed the binding by 0.015 eV (3%) on average. In 11 random cases, a search twice as wide and from another seed changed none by over 0.03 eV (3%). On nine bindings in Al, Cu, Mo and W, eight of them in smaller cells, r²SCAN in VASP differed by 0.012 eV (2%) on average, and by at most 0.035 eV (9%). On 27 in Al, Nb and Ta it differed by 0.029 eV (4%) on average, and most for Fe, whose moments differed too: by 0.12 eV (14%) in Ta, and by 0.23 eV in Nb, where our DFT code found no binding. In 58 tests of r²SCAN, PBEsol and RPBE on small cells, these settings gave forces within 0.5% of those at 600 eV with the default cores.", "binding_energy_eV": {"PBEsol": 0.73, "r²SCAN": 0.91, "RPBE": 0.76}, "agreement": "All find attraction. They span 0.18 eV, or 22% of their mean size.", "by_place": {"about": "PBEsol's binding at each unlike place that it relaxed, on the relaxations' mesh, plus the finer meshes' change of the best place's binding. So the other rows can be 0.1 eV off.", "columns": ["x from the core's middle (Å)", "y", "the clean site's volume (% over the crystal's)", "nearest atoms", "binding (eV)"], "rows": [[0.2, 1.4, 7.1, "12 Al at 2.91–3.46 Å", 0.73], [-2.4, 1.5, 8.2, "13 Al at 2.93–3.52 Å", 0.71], [6.2, -12.6, -0.1, "12 Al at 2.92–3.00 Å", 0.0, "between the dislocations"], [-2.6, -0.8, -2.3, "12 Al at 2.84–3.47 Å", -0.08], [-1.9, -3.4, -2.6, "12 Al at 2.87–3.08 Å", -0.17]]}, "structures_in_PBEsol": {"about": "Of the main states. Atoms are given in Å from the guest, with z along the line, and at the core y normal to {111}. The crystal's nearest neighbours are 2.84 Å apart. A Löwdin charge depends on its basis, and suits only a comparison of the two places.", "clean_core": {"atoms_unlike_the_crystal's_by_common_neighbour_analysis_in_2.84_ang_of_line": {"hcp": 4, "other": 4}}, "at_the_core": {"ang_from_the_core's_middle": 1.4, "side": "away from the extra half-plane (stretched)", "clean_site's_Voronoi_volume_percent_over_the_crystal's": 7.1, "nearest_atoms": "12 Al at 2.91–3.46 Å", "ang_off_its_site": 0.13, "host_atoms_that_moved_over_0.3_bonds": 0, "Lowdin_charge_e": 0.31, "moment_added_to_the_cell_muB": 0.0, "atoms": ["Bi 0.00 0.00 0.00", "Al -0.49 -2.65 1.09", "Al -1.15 2.27 -1.45", "Al 0.23 -0.03 2.92", "Al -1.09 2.25 1.55", "Al -0.22 -0.12 -2.97", "Al 1.93 2.25 0.36", "Al 2.97 -0.06 -1.02", "Al 1.85 -2.54 -0.45", "Al -0.48 -2.59 -1.78", "Al -3.01 -0.05 1.26", "Al -2.97 -0.05 -1.61", "Al 2.93 -0.03 1.84", "Al 1.63 2.11 -2.48", "Al -2.78 -2.45 -0.28", "Al 1.82 -2.46 2.39"]}, "in_the_perfect_crystal": {"nearest_atoms": "12 Al at 2.93–2.99 Å", "ang_off_its_site": 0.0, "host_atoms_that_moved_over_0.3_bonds": 0, "Lowdin_charge_e": 0.32, "moment_added_to_the_cell_muB": 0.0, "atoms": ["Bi 0.00 0.00 0.00", "Al 0.00 0.00 2.93", "Al 0.00 0.00 -2.93", "Al -0.86 2.44 1.47", "Al 0.86 -2.44 -1.48", "Al -2.59 0.00 1.48", "Al 2.59 0.00 -1.48", "Al -0.86 2.44 -1.48", "Al 0.86 -2.44 1.48", "Al 2.59 0.00 1.48", "Al -2.59 0.00 -1.48", "Al 1.72 2.44 0.00", "Al -1.72 -2.44 0.00", "Al 1.64 2.31 2.83", "Al -1.64 -2.31 -2.83", "Al 1.64 2.32 -2.83", "Al -1.64 -2.32 2.83", "Al -3.28 2.32 0.00", "Al 3.28 -2.32 0.00"]}}, "run_times": ["PBEsol relaxation of the host alone in the dipole's cell, with a search for lower electronic states, in our DFT code (630 atoms): 513 s on 32 vCPUs (AMD EPYC).", "a search of a defect's sites and shapes, with the learned potential PET-MAD, 2 runs (243 to 630 atoms): 133 to 223 s each on 16 vCPUs (AMD EPYC).", "PBEsol relaxation of the defect in the dipole's cell, with a search for lower electronic states, in our DFT code, 6 runs (630 atoms): 33 to 43 s each on one H100.", "PBEsol single point of the host alone in the dipole's cell, on a finer mesh, in our DFT code (630 atoms): 22 s on one H100.", "PBEsol single point of the defect in the dipole's cell, on a finer mesh, in our DFT code, 2 runs (630 atoms): 24 s each on one H100.", "r²SCAN single point of the defect in the dipole's cell, with a search for lower electronic states, in our DFT code (630 atoms): 41 s on one H100.", "r²SCAN single point of the host alone in the dipole's cell, with a search for lower electronic states, in our DFT code (630 atoms): 591 s on 32 vCPUs (AMD EPYC).", "RPBE single point of the defect in the dipole's cell, with a search for lower electronic states, in our DFT code (630 atoms): 44 s on one H100.", "RPBE single point of the host alone in the dipole's cell, with a search for lower electronic states, in our DFT code (630 atoms): 409 s on 32 vCPUs (AMD EPYC).", "PBEsol relaxation of the host alone in the perfect supercell, with a search for lower electronic states, in our DFT code (243 atoms): 136 s on 8 vCPUs (AMD EPYC).", "PBEsol relaxation of the defect in the perfect supercell, with a search for lower electronic states, in our DFT code (243 atoms): 12 s on one H100.", "PBEsol single point of the host alone in the perfect supercell, on a finer mesh, in our DFT code (243 atoms): 67 s on 32 vCPUs (AMD EPYC).", "PBEsol single point of the defect in the perfect supercell, on a finer mesh, in our DFT code (243 atoms): 16 s on one H100.", "r²SCAN single point of the defect in the perfect supercell, with a search for lower electronic states, in our DFT code (243 atoms): 11 s on one H100.", "r²SCAN single point of the host alone in the perfect supercell, with a search for lower electronic states, in our DFT code (243 atoms): 176 s on 8 vCPUs (AMD EPYC).", "RPBE single point of the defect in the perfect supercell, with a search for lower electronic states, in our DFT code (243 atoms): 10 s on one H100.", "RPBE single point of the host alone in the perfect supercell, with a search for lower electronic states, in our DFT code (243 atoms): 156 s on 8 vCPUs (AMD EPYC)."]}